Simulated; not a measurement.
{"material": "P6₃/mmc Ru(0001) on C2/m GaTe(20-1)", "family": "metals on semiconductors and insulators", "design": {"substrate": "GaTe", "film": "Ru", "fit": 1}, "method": "One abrupt interface between two stoichiometric slabs in vacuum, at 0 K, with the film strained to the substrate. Indices are on the axes of each space group's standard setting. Each crystal was relaxed beforehand in r²SCAN+rVV10 in VASP. The learned potential PET-MAD ranked its faces and endings, and with D3 chose the arrangement, and but for magnetic metals and some other magnets set the film's thinning and inner displacements and each slab's far face, which DFT holds as they are. r²SCAN+rVV10 in our DFT code (PAW, 480 eV, dipole correction) relaxed up to 6 Å on each side of the interface, and the same atoms of each slab alone, for up to three pairs of endings. The values are those of the pair with the highest work of separation less the cost of its two cuts, which is the potential's less what the bare slabs gain in DFT. Band edges are those of the unstrained bulk crystals in HSE06, plus any spin–orbit shift from r²SCAN in VASP, lined up by the atoms' potentials in each slab's middle, and followed to the interface along any field there.", "check_against_measurements": {"summary": "The barriers were compared with published measurements on 249 pairs, whatever face was measured and with a pair's two barriers related by its measured gap, and were 0.45 eV off for electrons and 0.53 for holes (root mean square), with the largest misses on wide gaps. Their differences between two substrates under one metal beat predicting none, though for electrons only narrowly without the gaps of over 5 eV, but those between two metals on one substrate didn't: they were 0.44 eV off against 0.38, though 70% of those measured at 0.2 eV or more had the right sign. The works were compared with those of 62 pairs, mostly from liquid drops on ceramics or glass and then raised by 28% (the median by which the solid metals' calculated surface energies exceed their liquids' measured surface tensions), and were 0.76 J/m² too high on average, most of all on nitrides, SiC and diamond, and their differences were worse than predicting none (1.04 against 0.54 J/m²). The dipole is unchecked. Where two metals' barriers were calculated to differ by 0.65 eV or more, the measured difference was typically a third of that, so a ranking of metals is the calculation's, and may not hold in real contacts. The 25 electron barriers that were calculated at 0.6 eV or less, with 1.5 eV or more for holes, were 0.5 eV too low on average. About a fifth of the library was added after this comparison: most of its magnets, ordered alloys and semimetals, every crystal of over 24 atoms, and those with Pr, Nd or a noble gas. Eleven electron barriers with those metals, seven of them Cr's, were then 0.77 eV off, or 0.43 without Cr on BN, which was 2.2 eV too low. Three more were stopped unfinished.", "properties": {"electron barrier": {"bar": "missed, with an error in a change of substrate of 0.63 eV, against a bar of 0.40 and 1.31 for predicting no change", "least_change_taken_as_resolved": "0.65 eV"}, "hole barrier": {"bar": "missed, with an error in a change of substrate of 0.80 eV, against a bar of 0.40 and 1.71 for predicting no change", "least_change_taken_as_resolved": "0.8 eV"}}, "failed": {"a barrier's change between two metals on one substrate": "an error of 0.44 eV, against a bar of 0.40 and 0.38 for predicting no change", "work of separation": "an error in a change of 1.04 J/m², against a bar of 0.45 and 0.54 for predicting no change"}}, "known_limit": "Against measurements of liquid metals on crystals with a gap, this method's works of separation did worse than predicting no change. They are those of ideal, clean faces, and can be many times the measured ones, above all on diamond, SiC and nitrides. Our DFT code often warns that a k-mesh, which is shifted off Γ, lacks the crystal's symmetry. For 107 bulk crystals with that warning, the HSE06 gaps were within 0.1 eV of VASP's. Its effect on the slabs is untested.", "warnings": ["Nothing tests how far the two crystals would react in time, or whether this interface could be grown. Other faces, endings or oxygen contents can give very different values."], "substrate": {"formula": "GaTe", "space_group": "C2/m", "lattice_lengths_A": [17.613, 4.071, 10.493], "face": "(20-1)", "cells_in_the_ending": 1, "outer_planes_before_relaxing": "Te, Te₂ at 0.8 Å, Ga₂ at 1.5 Å, Ga at 2.4 Å", "on_the_relaxed_bare_face": "each element's outermost atom lies at a depth of 0.0 Å for Te and 1.3 Å for Ga", "hse06_gap_eV": 1.65, "r2scan_rvv10_gap_without_spin_orbit_coupling_eV": 1.33, "spin_orbit_coupling_included": true, "bare_ionisation_energy_eV": 5.04, "bare_electron_affinity_eV": 3.39}, "film": {"formula": "Ru", "space_group": "P6_3/mmc", "lattice_lengths_A": [2.699, 2.699, 4.267], "face": "(0001)", "cells_in_the_ending": 1, "outer_planes_before_relaxing": "Ru, Ru at 2.1 Å", "note": "The lattice lengths are the unstrained crystal's, and the bare levels the strained film's.", "bare_work_function_eV": 5.07}, "fit": "15 cells of Ru(0001) on 2 of GaTe(20-1), with [1-210] along [010], in 96.4 Å² and 162 atoms; the film is strained by +3.9% and −1.9% in the plane and −0.2% along its normal", "values": {"electron_barrier_eV": 0.8, "hole_barrier_eV": 0.85, "work_of_separation_J_per_m2": 1.14, "shortest_distance_across_A": 2.53, "interface_dipole_eV": 0.88}, "standard_errors": {}, "definitions": {"electron_barrier_eV": "The substrate's conduction edge less the Fermi level.", "hole_barrier_eV": "The Fermi level less the substrate's valence edge.", "work_of_separation_J_per_m2": "The energy to part the interface into two relaxed slabs, with the film still strained.", "shortest_distance_across_A": "The shortest distance between an atom of the substrate and one of the film.", "interface_dipole_eV": "How far joining raises the film's levels against the substrate's, from where a common vacuum level puts them."}, "search": ["the learned potential PET-MAD, with D3's dispersion, relaxed 32 placings, and has a work of separation of 1.14 J/m² for this one", "GaTe ends, before relaxing and in one cell of its face, in Te, Te₂ at 0.8 Å, Ga₂ at 1.5 Å, Ga at 2.4 Å", "Ru ends, before relaxing and in one cell of its face, in Ru, Ru at 2.1 Å"], "other_endings": [], "bonding": "shortest distance across 2.53 Å (Ru–Te, the film's atom first); contacts within 1.17 times their covalent radii and 0.7 Å of both atoms' shortest: Ru–Te 15.6 per nm² at 2.53–3.22 Å", "structure": {"cell_A": [[-8.142, 0.0, 0.0], [2.036, -11.842, 0.0], [0.0, 0.0, 46.08]], "symbols": "Te Te Te Ga Ga Ga Ga Ga Ga Te Te Te Te Te Te Ga Ga Ga Ga Ga Ga Te Te Te Te Te Te Ga Ga Ga Ga Ga Ga Te Te Te Te Te Te Ga Ga Ga Ga Ga Ga Te Te Te Te Te Te Ga Ga Ga Ga Ga Ga Te Te Te Te Te Te Ga Ga Ga Ga Ga Ga Te Te Te Ru Ru Ru Ru Ru Ru Ru Ru Ru Ru Ru Ru Ru Ru Ru Ru Ru Ru Ru Ru Ru Ru Ru Ru Ru Ru Ru Ru Ru Ru Ru Ru Ru Ru Ru Ru Ru Ru Ru Ru Ru Ru Ru Ru Ru Ru Ru Ru Ru Ru Ru Ru Ru Ru Ru Ru Ru Ru Ru Ru Ru Ru Ru Ru Ru Ru Ru Ru Ru Ru Ru Ru Ru Ru Ru Ru Ru Ru Ru Ru Ru Ru Ru Ru Ru Ru Ru Ru Ru Ru", "substrate_atoms": 72, "positions_from_the_learned_potential_A": [[-6.11, -2.72, 6.6], [-6.11, -10.89, 7.33], [-0.0, -6.37, 7.43], [-0.0, -1.63, 7.95], [-6.11, -4.82, 8.22], [-0.01, -10.27, 8.95], [-0.0, -7.94, 9.62], [0.0, -1.55, 10.37], [-6.11, -4.72, 10.63], [-6.11, -0.01, 11.14], [-6.11, -7.31, 11.25], [-0.0, -3.64, 11.99], [-6.11, -10.0, 14.14], [-0.0, -6.33, 14.87], [-6.11, -1.79, 14.99], [-0.0, -8.92, 15.48], [0.0, -0.24, 15.77], [-6.11, -5.72, 16.51], [-6.11, -3.38, 17.16], [-0.0, -8.85, 17.9], [0.0, -0.17, 18.19], [-6.11, -7.3, 18.68], [-0.0, -2.76, 18.8], [-0.0, -10.94, 19.53], [0.0, -5.45, 21.68], [-6.11, -1.78, 22.42], [-6.1, -9.27, 22.49], [-6.11, -4.36, 23.05], [-0.05, -7.72, 23.09], [0.0, -1.23, 24.09], [-6.12, -10.74, 24.82], [-6.1, -4.15, 25.47], [-0.11, -7.66, 25.49], [0.03, -2.69, 26.52], [-0.0, -10.15, 26.55], [-6.1, -6.55, 26.54], [-2.04, -2.72, 6.6], [-2.04, -10.89, 7.33], [-4.07, -6.37, 7.43], [-4.07, -1.63, 7.95], [-2.04, -4.82, 8.22], [-4.08, -10.27, 8.95], [-4.07, -7.94, 9.62], [-4.07, -1.55, 10.37], [-2.04, -4.72, 10.63], [-2.04, -0.01, 11.14], [-2.04, -7.31, 11.25], [-4.07, -3.64, 11.99], [-2.04, -10.0, 14.14], [-4.07, -6.33, 14.87], [-2.04, -1.79, 14.99], [-4.07, -8.92, 15.48], [-4.07, -0.24, 15.77], [-2.04, -5.72, 16.51], [-2.04, -3.38, 17.16], [-4.07, -8.85, 17.9], [-4.07, -0.17, 18.19], [-2.04, -7.3, 18.68], [-4.07, -2.76, 18.8], [-4.07, -10.94, 19.53], [-4.07, -5.45, 21.68], [-2.04, -1.78, 22.42], [-2.04, -9.33, 22.36], [-2.04, -4.38, 23.02], [-4.02, -7.72, 23.11], [-4.08, -1.19, 24.1], [-2.05, -10.67, 24.76], [-1.98, -4.09, 25.42], [-3.97, -7.75, 25.53], [-4.04, -2.72, 26.44], [-4.09, -10.24, 26.6], [-2.05, -6.36, 26.78], [-3.53, -3.47, 39.48], [-3.66, -1.89, 37.43], [-3.55, -3.46, 35.29], [-3.67, -1.89, 33.18], [-3.56, -3.45, 31.02], [-3.69, -1.88, 28.95], [-2.04, -5.84, 39.48], [-2.16, -4.26, 37.43], [-2.05, -5.83, 35.29], [-2.18, -4.25, 33.18], [-2.07, -5.83, 31.06], [-2.19, -4.27, 29.01], [-1.77, -10.57, 39.48], [-1.89, -9.0, 37.43], [-1.78, -10.57, 35.29], [-1.9, -9.0, 33.19], [-1.79, -10.58, 31.03], [-1.9, -9.0, 29.02], [-2.31, -1.1, 39.48], [-0.4, -11.36, 37.43], [-2.32, -1.09, 35.29], [-0.41, -11.37, 33.18], [-2.34, -1.09, 31.02], [-0.43, -11.37, 28.96], [-0.82, -3.47, 39.48], [-0.94, -1.89, 37.43], [-0.83, -3.46, 35.29], [-0.95, -1.89, 33.18], [-0.84, -3.46, 31.03], [-0.96, -1.88, 28.96], [0.68, -5.84, 39.48], [0.55, -4.26, 37.43], [0.66, -5.83, 35.29], [0.54, -4.25, 33.19], [0.64, -5.81, 31.07], [0.53, -4.25, 28.98], [-0.54, -8.2, 39.48], [-0.67, -6.63, 37.43], [-0.56, -8.2, 35.29], [-0.68, -6.63, 33.19], [-0.55, -8.21, 31.05], [-0.69, -6.62, 29.03], [0.95, -10.57, 39.48], [0.82, -9.0, 37.43], [0.93, -10.57, 35.29], [0.82, -9.01, 33.19], [0.92, -10.57, 31.01], [0.81, -9.0, 28.99], [-7.74, -1.1, 39.48], [-5.83, -11.36, 37.43], [-7.75, -1.09, 35.29], [-5.84, -11.36, 33.17], [-7.77, -1.09, 31.02], [-5.86, -11.37, 28.98], [-6.24, -3.47, 39.48], [-6.37, -1.89, 37.43], [-6.26, -3.46, 35.29], [-6.38, -1.89, 33.18], [-6.26, -3.46, 31.02], [-6.4, -1.88, 28.99], [-4.75, -5.84, 39.48], [-4.88, -4.26, 37.43], [-4.77, -5.83, 35.29], [-4.89, -4.25, 33.19], [-4.79, -5.81, 31.07], [-4.89, -4.27, 28.99], [-5.97, -8.2, 39.48], [-6.1, -6.63, 37.43], [-5.99, -8.2, 35.29], [-6.11, -6.63, 33.19], [-5.99, -8.22, 31.06], [-6.14, -6.62, 29.06], [-4.48, -10.57, 39.48], [-4.61, -9.0, 37.43], [-4.5, -10.57, 35.29], [-4.61, -9.01, 33.19], [-4.51, -10.57, 31.02], [-4.62, -8.99, 28.98], [-5.02, -1.1, 39.48], [-3.11, -11.36, 37.43], [-5.04, -1.09, 35.29], [-3.13, -11.37, 33.18], [-5.04, -1.1, 31.02], [-3.15, -11.37, 28.96], [-3.26, -8.2, 39.48], [-3.39, -6.63, 37.43], [-3.27, -8.2, 35.29], [-3.4, -6.63, 33.19], [-3.28, -8.21, 31.06], [-3.43, -6.63, 29.03]], "relaxed_positions_A": [[-6.11, -2.72, 6.6], [-6.11, -10.89, 7.33], [-0.0, -6.37, 7.43], [-0.0, -1.63, 7.95], [-6.11, -4.82, 8.22], [-0.01, -10.27, 8.95], [-0.0, -7.94, 9.62], [0.0, -1.55, 10.37], [-6.11, -4.72, 10.63], [-6.11, -0.01, 11.14], [-6.11, -7.31, 11.25], [0.0, -3.64, 11.99], [-6.11, -10.0, 14.14], [0.0, -6.33, 14.87], [-6.11, -1.79, 14.99], [0.0, -8.92, 15.48], [0.0, -0.24, 15.77], [-6.11, -5.72, 16.51], [-6.11, -3.38, 17.16], [0.0, -8.85, 17.9], [0.0, -0.17, 18.19], [-6.11, -7.3, 18.68], [0.0, -2.76, 18.8], [0.0, -10.94, 19.53], [0.0, -5.45, 21.68], [-6.11, -1.78, 22.42], [-6.11, -9.28, 22.45], [-6.11, -4.37, 23.02], [-0.04, -7.73, 23.03], [0.0, -1.21, 24.12], [-6.17, -10.72, 24.86], [-6.09, -4.19, 25.45], [-0.09, -7.65, 25.44], [0.07, -2.73, 26.59], [-0.08, -10.11, 26.61], [-6.1, -6.56, 26.58], [-2.04, -2.72, 6.6], [-2.04, -10.89, 7.33], [-4.07, -6.37, 7.43], [-4.07, -1.63, 7.95], [-2.04, -4.82, 8.22], [-4.08, -10.27, 8.95], [-4.07, -7.94, 9.62], [-4.07, -1.55, 10.37], [-2.04, -4.72, 10.63], [-2.04, -0.01, 11.14], [-2.04, -7.31, 11.25], [-4.07, -3.64, 11.99], [-2.04, -10.0, 14.14], [-4.07, -6.33, 14.87], [-2.04, -1.79, 14.99], [-4.07, -8.92, 15.48], [-4.07, -0.24, 15.77], [-2.04, -5.72, 16.51], [-2.04, -3.38, 17.16], [-4.07, -8.85, 17.9], [-4.07, -0.17, 18.19], [-2.04, -7.3, 18.68], [-4.07, -2.76, 18.8], [-4.07, -10.94, 19.53], [-4.07, -5.45, 21.68], [-2.04, -1.78, 22.42], [-2.05, -9.31, 22.34], [-2.03, -4.38, 23.03], [-4.05, -7.72, 23.07], [-4.07, -1.2, 24.1], [-2.09, -10.68, 24.78], [-1.95, -4.16, 25.45], [-4.0, -7.77, 25.49], [-4.02, -2.77, 26.46], [-4.13, -10.27, 26.67], [-2.05, -6.44, 26.8], [-3.53, -3.44, 39.51], [-3.65, -1.86, 37.46], [-3.54, -3.44, 35.32], [-3.66, -1.88, 33.19], [-3.56, -3.44, 31.06], [-3.69, -1.89, 28.99], [-2.03, -5.81, 39.51], [-2.16, -4.23, 37.46], [-2.05, -5.81, 35.32], [-2.17, -4.24, 33.19], [-2.08, -5.81, 31.08], [-2.19, -4.27, 29.04], [-1.76, -10.55, 39.51], [-1.89, -8.97, 37.46], [-1.78, -10.54, 35.32], [-1.89, -8.99, 33.2], [-1.79, -10.55, 31.07], [-1.88, -9.01, 29.04], [-2.3, -1.07, 39.51], [-0.4, -11.34, 37.46], [-2.32, -1.07, 35.32], [-0.4, -11.36, 33.18], [-2.34, -1.09, 31.04], [-0.42, -11.36, 29.01], [-0.81, -3.44, 39.51], [-0.94, -1.86, 37.46], [-0.83, -3.44, 35.32], [-0.95, -1.88, 33.19], [-0.84, -3.44, 31.07], [-0.97, -1.88, 29.0], [0.68, -5.81, 39.51], [0.55, -4.23, 37.46], [0.67, -5.81, 35.32], [0.54, -4.24, 33.2], [0.64, -5.79, 31.11], [0.52, -4.25, 29.03], [-0.54, -8.18, 39.51], [-0.67, -6.6, 37.46], [-0.56, -8.17, 35.32], [-0.68, -6.63, 33.19], [-0.56, -8.2, 31.08], [-0.71, -6.59, 29.09], [0.95, -10.55, 39.51], [0.83, -8.97, 37.46], [0.94, -10.54, 35.32], [0.82, -8.99, 33.2], [0.92, -10.56, 31.06], [0.84, -9.01, 29.04], [-7.73, -1.07, 39.51], [-5.82, -11.34, 37.46], [-7.75, -1.07, 35.32], [-5.83, -11.36, 33.18], [-7.77, -1.08, 31.04], [-5.85, -11.36, 29.02], [-6.24, -3.44, 39.51], [-6.37, -1.86, 37.46], [-6.26, -3.44, 35.32], [-6.38, -1.88, 33.19], [-6.27, -3.44, 31.07], [-6.4, -1.88, 29.02], [-4.75, -5.81, 39.51], [-4.87, -4.23, 37.46], [-4.76, -5.81, 35.32], [-4.88, -4.24, 33.2], [-4.8, -5.8, 31.1], [-4.87, -4.27, 29.04], [-5.97, -8.18, 39.51], [-6.1, -6.6, 37.46], [-5.98, -8.17, 35.32], [-6.11, -6.62, 33.2], [-5.98, -8.2, 31.09], [-6.15, -6.61, 29.11], [-4.48, -10.55, 39.51], [-4.6, -8.97, 37.46], [-4.49, -10.54, 35.32], [-4.61, -8.99, 33.2], [-4.51, -10.55, 31.05], [-4.62, -9.0, 29.03], [-5.02, -1.07, 39.51], [-3.11, -11.34, 37.46], [-5.03, -1.07, 35.32], [-3.12, -11.36, 33.18], [-5.06, -1.08, 31.05], [-3.15, -11.36, 29.02], [-3.25, -8.18, 39.51], [-3.38, -6.6, 37.46], [-3.27, -8.17, 35.32], [-3.39, -6.63, 33.19], [-3.26, -8.2, 31.08], [-3.44, -6.59, 29.08]], "largest_force_eV_per_A": 0.029}, "run_times": ["structure search with the learned potential PET-MAD and D3 (162 atoms): 252 s on 16 vCPUs (AMD EPYC).", "r²SCAN+rVV10 potentials and edges of a bulk crystal in our DFT code (12 atoms): 12 s on 16 vCPUs (Intel Xeon).", "HSE06 band edges of a bulk crystal in our DFT code (12 atoms): 23 s on 16 vCPUs (Intel Xeon).", "r²SCAN+rVV10 relaxation of a slab in our DFT code, 3 runs (72 to 162 atoms): 67 to 680 s each on 16 vCPUs (AMD EPYC, Intel Xeon).", "r²SCAN+rVV10 single point of a slab in our DFT code (162 atoms): 372 s on 60 vCPUs (Intel Xeon).", "r²SCAN+rVV10 single point of a slab in our DFT code, 2 runs (72 to 90 atoms): 60 to 126 s each on 16 vCPUs (Intel Xeon)."]}